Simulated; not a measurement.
{"material": "F-43m BN(111)B on Pnma PbCl₂(001)", "family": "junctions of semiconductors and insulators", "design": {"substrate": "PbCl2", "film": "BN F-43m", "fit": 1}, "method": "One abrupt interface between two stoichiometric slabs in vacuum, at 0 K, with the film strained to the substrate. Indices are on the axes of each space group's standard setting. Each crystal was relaxed beforehand in r²SCAN+rVV10 in VASP. The learned potential PET-MAD ranked its faces and endings, and with D3 chose the arrangement, and but for magnetic metals and some other magnets set the film's thinning and inner displacements and each slab's far face, which DFT holds as they are. r²SCAN+rVV10 in our DFT code (PAW, 480 eV, dipole correction) relaxed up to 6 Å on each side of the interface, and the same atoms of each slab alone, for up to three pairs of endings. The values are those of the pair with the highest work of separation less the cost of its two cuts, which is the potential's less what the bare slabs gain in DFT. Band edges are those of the unstrained bulk crystals in HSE06, plus any spin–orbit shift, lined up by the atoms' potentials in each slab's middle, and followed to the interface along any field there. The spin–orbit shifts of PbCl₂ are HSE06's own, on that build. They're how far the whole zone's edges move, against the mean potential, when the coupling is turned on.", "check_against_measurements": {"summary": "The valence offsets were compared with published measurements on 103 pairs, whatever face was measured, and the conduction offsets on 40, many of them derived from measured gaps. They were 0.91 and 0.93 eV off (root mean square). Half of the valence offsets were within 0.38 eV, but 19 missed by over 1 eV, and the worst by 3.9 eV. Sorted afterwards, those with a face that is said to be made neutral by a partly filled plane, or with a warning of a field, did no better than predicting no change, and those with a gap of over 6 eV were about 1.2 eV off. The work and the dipole are unchecked. About a fifth of the library was added after this comparison: most of its magnets, ordered alloys and semimetals, every crystal of over 24 atoms, and those with Pr, Nd or a noble gas.", "properties": {"valence offset": {"bar": "missed, with a mean error in a change of 0.92 eV, against a bar of 0.35 and 1.76 for predicting no change", "least_change_taken_as_resolved": "0.95 eV"}, "conduction offset": {"bar": "missed, with a mean error in a change of 0.70 eV, against a bar of 0.35 and 1.42 for predicting no change", "least_change_taken_as_resolved": "0.95 eV"}}}, "known_limit": "Our DFT code often warns that a k-mesh, which is shifted off Γ, lacks the crystal's symmetry. For 107 bulk crystals with that warning, the HSE06 gaps were within 0.1 eV of VASP's. Its effect on the slabs is untested.", "warnings": ["Nothing tests how far the two crystals would react in time, or whether this interface could be grown. Other faces, endings or oxygen contents can give very different values."], "caution": "Some of these results are doubtful; see the notes after them.", "substrate": {"formula": "PbCl2", "space_group": "Pnma", "lattice_lengths_A": [7.567, 4.524, 9.055], "face": "(001)", "cells_in_the_ending": 1, "outer_planes_before_relaxing": "Cl, PbCl at 0.7 Å, PbCl at 2.2 Å, Cl at 2.9 Å", "on_the_relaxed_bare_face": "each element's outermost atom lies at a depth of 0.0 Å for Cl and 0.8 Å for Pb", "hse06_gap_eV": 4.14, "r2scan_rvv10_gap_without_spin_orbit_coupling_eV": 4.26, "spin_orbit_coupling_included": true, "bare_ionisation_energy_eV": 7.29, "bare_electron_affinity_eV": 3.15}, "film": {"formula": "BN", "space_group": "F-43m", "lattice_lengths_A": [3.611, 3.611, 3.611], "face": "(111)B", "cells_in_the_ending": 4, "outer_planes_before_relaxing": "B, N₄ at 1.6 Å, B₄ at 2.1 Å", "on_the_relaxed_bare_face": "each element's outermost atom lies at a depth of 0.0 Å for B and 0.5 Å for N", "note": "The lattice lengths are the unstrained crystal's, and the bare levels the strained film's.", "hse06_gap_eV": 5.79, "r2scan_rvv10_gap_without_spin_orbit_coupling_eV": 4.96, "spin_orbit_coupling_included": false, "bare_ionisation_energy_eV": 6.86, "bare_electron_affinity_eV": 1.06}, "fit": "12 cells of BN(111)B on 2 of PbCl₂(001), with [11-2] along [1-10], in 68.5 Å² and 264 atoms; the film is strained by +2.3% and −1.2% in the plane and +0.1% along its normal", "values": {"valence_offset_eV": 1.45, "conduction_offset_eV": 3.1, "work_of_separation_J_per_m2": 0.76, "shortest_distance_across_A": 1.82, "interface_dipole_eV": 1.02, "alignment": "staggered (type II), with the lower conduction edge in PbCl₂ and the higher valence edge in BN"}, "standard_errors": {}, "definitions": {"valence_offset_eV": "The film's valence edge less the substrate's.", "conduction_offset_eV": "The film's conduction edge less the substrate's.", "work_of_separation_J_per_m2": "The energy to part the interface into two relaxed slabs, with the film still strained.", "shortest_distance_across_A": "The shortest distance between an atom of the substrate and one of the film.", "interface_dipole_eV": "How far joining raises the film's levels against the substrate's, from where a common vacuum level puts them."}, "search": ["the learned potential PET-MAD, with D3's dispersion, relaxed 32 placings of 2 pairs of endings, and has a work of separation of 0.89 J/m² for this one", "PbCl₂ ends, before relaxing and in one cell of its face, in Cl, PbCl at 0.7 Å, PbCl at 2.2 Å, Cl at 2.9 Å", "BN(111)B is made neutral by a partly filled outer plane, and ends, before relaxing and in 4 cells of its face, in B, N₄ at 1.6 Å, B₄ at 2.1 Å"], "other_endings": ["in the same DFT with BN ending in N₃, B₄ at 0.5 Å, N₄ at 2.1 Å, B₄ at 2.6 Å, which ranks 0.98 J/m² behind: valence offset −1.67 eV, conduction offset −0.02 eV, dipole +0.11 eV and work of separation 0.31 J/m², with a bare ionisation energy of 9.07 eV for BN and N–Cl nearest across (its joined cell's furthest atom, of Cl, moved 0.48 Å; less sure, for a field in a slab, next to no gap in the joined cell and states deep in a bare slab's gap)"], "bonding": "shortest distance across 1.82 Å (B–Cl, the film's atom first); contacts within 1.17 times their covalent radii and 0.7 Å of both atoms' shortest: B–Cl 4.4 per nm² at 1.82–1.92 Å, N–Pb 2.9 per nm² at 2.44–2.48 Å", "structure": {"cell_A": [[4.524, 7.567, 0.0], [-4.524, 7.567, 0.0], [0.0, 0.0, 50.4]], "symbols": "Cl Pb Cl Cl Pb Cl Cl Pb Cl Cl Pb Cl Cl Pb Cl Cl Pb Cl Cl Pb Cl Cl Pb Cl Cl Pb Cl Cl Pb Cl Cl Pb Cl Cl Pb Cl Cl Pb Cl Cl Pb Cl Cl Pb Cl Cl Pb Cl B B B N N N N B B B B N N N N B B B B N N N N B B B B N N N N B B B B N N N N B B B B N N N N B B B B N N N N B B B B N N N N B B B B N N N N B B B B N N N N B B B B N N N N B B B B N N N N B B B B N N N N B B B B N N N N B B B B N N N N B B B B N N N N B B B B N N N N B B B B N N N N B B B B N N N N B B B B N N N N B B B B N N N N B B B B N N N N B B B B N N N N B B B B N N N N B B B B N N N N B B B B N N N N B B B B N N N N B", "substrate_atoms": 48, "positions_from_the_learned_potential_A": [[-1.13, 7.47, 7.08], [1.13, 5.75, 7.84], [1.13, 2.6, 7.74], [-1.13, 12.29, 9.28], [-1.13, 9.33, 9.27], [1.13, 7.31, 10.06], [1.13, 3.64, 11.67], [-1.13, 13.15, 12.25], [-1.13, 8.64, 12.45], [1.13, 6.49, 13.81], [1.13, 1.98, 14.01], [-1.13, 11.51, 14.6], [-1.13, 7.73, 16.19], [1.13, 5.77, 16.78], [1.13, 2.71, 16.98], [-1.13, 12.43, 18.34], [-1.13, 9.37, 18.53], [1.08, 7.4, 19.19], [0.61, 3.72, 20.91], [2.99, 5.7, 21.09], [-1.14, 9.12, 21.65], [0.7, 6.16, 23.22], [-2.93, 10.12, 23.93], [-0.98, 12.44, 23.82], [3.39, 7.47, 7.08], [-3.4, 5.75, 7.84], [1.13, 10.17, 7.74], [-1.13, 4.73, 9.28], [3.39, 9.33, 9.27], [-3.39, 7.31, 10.06], [1.13, 11.21, 11.67], [-1.13, 5.58, 12.25], [3.39, 8.64, 12.45], [-3.39, 6.49, 13.81], [1.13, 9.55, 14.01], [-1.13, 3.95, 14.6], [3.39, 7.73, 16.19], [-3.39, 5.77, 16.78], [1.13, 10.27, 16.98], [-1.13, 4.86, 18.34], [3.39, 9.37, 18.53], [-3.32, 7.48, 19.07], [1.09, 11.9, 21.13], [-1.21, 5.91, 21.01], [3.53, 8.23, 21.61], [-2.56, 6.78, 23.76], [0.78, 8.7, 24.23], [-1.36, 3.11, 23.76], [-0.64, 4.19, 43.32], [-2.8, 5.4, 43.31], [1.73, 10.54, 43.31], [1.0, 11.75, 43.12], [-1.37, 2.96, 43.13], [-1.37, 10.45, 43.13], [0.93, 9.23, 43.17], [-1.34, 2.92, 41.56], [0.9, 11.75, 41.56], [0.91, 9.23, 41.47], [-1.34, 10.5, 41.56], [0.16, 10.49, 41.03], [2.42, 9.23, 41.03], [-2.1, 4.19, 41.0], [0.16, 2.92, 41.03], [2.41, 9.23, 39.46], [0.15, 10.49, 39.46], [0.15, 2.93, 39.46], [-2.12, 4.19, 39.46], [-0.61, 4.19, 38.93], [-2.87, 5.45, 38.93], [1.65, 10.49, 38.93], [-0.61, 11.75, 38.93], [-2.87, 5.45, 37.37], [-0.61, 4.19, 37.37], [-0.61, 11.75, 37.37], [1.65, 10.49, 37.37], [-1.36, 2.93, 36.85], [0.9, 11.75, 36.85], [0.9, 9.23, 36.85], [-1.36, 10.49, 36.85], [0.9, 11.75, 35.29], [-1.36, 2.93, 35.29], [-1.36, 10.49, 35.29], [0.9, 9.23, 35.29], [2.41, 9.23, 34.76], [0.15, 10.49, 34.76], [0.15, 2.93, 34.76], [-2.12, 4.19, 34.76], [0.15, 10.49, 33.2], [2.41, 9.23, 33.2], [-2.12, 4.19, 33.2], [0.15, 2.93, 33.2], [-2.87, 5.45, 32.68], [-0.61, 4.19, 32.68], [-0.61, 11.75, 32.68], [1.65, 10.49, 32.68], [-0.61, 4.19, 31.11], [1.65, 2.93, 31.11], [1.65, 10.49, 31.11], [-0.61, 1.66, 31.11], [0.9, 11.75, 30.59], [-1.36, 2.93, 30.59], [-1.36, 10.49, 30.59], [0.9, 9.23, 30.59], [-1.38, 2.92, 29.04], [0.88, 11.76, 29.04], [0.88, 9.23, 29.02], [-1.37, 10.48, 29.02], [0.15, 10.51, 28.47], [2.38, 9.23, 28.53], [-2.14, 4.2, 28.53], [0.13, 2.91, 28.54], [2.35, 9.2, 26.99], [0.11, 10.51, 26.79], [0.17, 2.9, 27.0], [-2.14, 4.24, 26.99], [-0.67, 4.1, 26.42], [1.63, 2.91, 26.46], [1.74, 10.52, 26.4], [-0.69, 1.73, 26.4], [-1.37, 2.97, 25.6], [3.88, 6.71, 43.32], [1.73, 7.92, 43.31], [1.73, 5.49, 43.31], [1.0, 6.71, 43.12], [3.16, 5.49, 43.13], [-1.37, 5.41, 43.13], [0.93, 4.18, 43.17], [3.18, 5.44, 41.56], [0.9, 6.71, 41.56], [0.91, 4.19, 41.47], [-1.34, 5.46, 41.56], [0.16, 5.45, 41.03], [2.42, 4.19, 41.03], [2.42, 6.71, 41.0], [0.16, 13.01, 41.03], [2.41, 4.19, 39.46], [0.15, 5.45, 39.46], [0.15, 13.01, 39.46], [2.41, 6.71, 39.46], [3.92, 6.71, 38.93], [1.65, 7.97, 38.93], [1.65, 5.45, 38.93], [-0.61, 6.71, 38.93], [1.65, 7.97, 37.37], [3.92, 6.71, 37.37], [-0.61, 6.71, 37.37], [1.65, 5.45, 37.37], [3.16, 5.45, 36.85], [0.9, 6.71, 36.85], [0.9, 4.19, 36.85], [-1.36, 5.45, 36.85], [0.9, 6.71, 35.29], [3.16, 5.45, 35.29], [-1.36, 5.45, 35.29], [0.9, 4.19, 35.29], [2.41, 4.19, 34.76], [0.15, 5.45, 34.76], [0.15, 13.01, 34.76], [2.41, 6.71, 34.76], [0.15, 5.45, 33.2], [2.41, 4.19, 33.2], [2.41, 6.71, 33.2], [0.15, 13.01, 33.2], [1.65, 7.97, 32.68], [3.92, 6.71, 32.68], [-0.61, 6.71, 32.68], [1.65, 5.45, 32.68], [3.92, 6.71, 31.11], [-2.87, 5.45, 31.11], [1.65, 5.45, 31.11], [-0.61, 11.75, 31.11], [0.9, 6.71, 30.59], [3.16, 5.45, 30.59], [-1.36, 5.45, 30.59], [0.9, 4.19, 30.59], [3.14, 5.45, 29.04], [0.87, 6.7, 29.01], [0.88, 4.19, 29.03], [-1.36, 5.43, 29.06], [0.13, 5.44, 28.45], [2.38, 4.18, 28.54], [2.37, 6.71, 28.52], [0.14, 13.03, 28.55], [2.35, 4.15, 27.01], [0.08, 5.42, 26.72], [0.16, 13.05, 27.01], [2.33, 6.74, 26.95], [3.82, 6.62, 26.38], [-2.85, 5.53, 26.49], [1.72, 5.43, 26.38], [-0.66, 11.84, 26.49], [3.19, 5.38, 25.61], [-0.64, 9.23, 43.32], [-2.8, 10.44, 43.31], [-2.8, 8.02, 43.31], [-3.53, 9.23, 43.12], [-1.37, 8.01, 43.13], [3.15, 7.93, 43.13], [-3.6, 6.71, 43.17], [-1.34, 7.96, 41.56], [0.9, 1.66, 41.56], [-3.61, 6.71, 41.47], [3.18, 7.98, 41.56], [0.16, 0.4, 41.03], [-2.11, 6.71, 41.03], [-2.1, 9.23, 41.0], [0.16, 7.97, 41.03], [-2.12, 6.71, 39.46], [0.15, 0.4, 39.46], [0.15, 7.97, 39.46], [-2.12, 9.23, 39.46], [-0.61, 9.23, 38.93], [1.65, 2.93, 38.93], [-2.87, 7.97, 38.93], [-0.61, 1.66, 38.93], [1.65, 2.93, 37.37], [-0.61, 9.23, 37.37], [-0.61, 1.66, 37.37], [-2.87, 7.97, 37.37], [-1.36, 7.97, 36.85], [0.9, 1.66, 36.85], [-3.62, 6.71, 36.85], [3.16, 7.97, 36.85], [0.9, 1.66, 35.29], [-1.36, 7.97, 35.29], [3.16, 7.97, 35.29], [-3.62, 6.71, 35.29], [-2.12, 6.71, 34.76], [0.15, 0.4, 34.76], [0.15, 7.97, 34.76], [-2.12, 9.23, 34.76], [0.15, 0.4, 33.2], [-2.12, 6.71, 33.2], [-2.12, 9.23, 33.2], [0.15, 7.97, 33.2], [1.65, 2.93, 32.68], [-0.61, 9.23, 32.68], [-0.61, 1.66, 32.68], [-2.87, 7.97, 32.68], [-0.61, 9.23, 31.11], [1.65, 7.97, 31.11], [-2.87, 7.97, 31.11], [-0.61, 6.71, 31.11], [0.9, 1.66, 30.59], [-1.36, 7.97, 30.59], [3.16, 7.97, 30.59], [-3.62, 6.71, 30.59], [-1.36, 7.99, 29.06], [0.89, 1.65, 29.01], [-3.66, 6.72, 29.06], [3.15, 7.97, 29.03], [0.12, 0.4, 28.46], [-2.13, 6.72, 28.65], [-2.12, 9.22, 28.5], [0.11, 7.96, 28.51], [-2.14, 6.71, 27.22], [0.09, 0.37, 26.73], [0.08, 7.99, 26.89], [-2.11, 9.22, 26.86], [-0.62, 9.25, 26.38], [1.59, 7.98, 26.45], [-2.86, 7.88, 26.41], [-0.77, 6.7, 26.39], [-2.23, 6.69, 25.54]], "relaxed_positions_A": [[-1.13, 7.47, 7.08], [1.13, 5.75, 7.84], [1.13, 2.6, 7.74], [-1.13, 12.29, 9.28], [-1.13, 9.33, 9.27], [1.13, 7.31, 10.06], [1.13, 3.64, 11.67], [-1.13, 13.15, 12.25], [-1.13, 8.64, 12.45], [1.13, 6.49, 13.81], [1.13, 1.98, 14.01], [-1.13, 11.51, 14.6], [-1.13, 7.73, 16.19], [1.13, 5.77, 16.78], [1.13, 2.71, 16.98], [-1.13, 12.43, 18.34], [-1.13, 9.37, 18.53], [1.08, 7.39, 19.14], [0.62, 3.71, 20.84], [2.98, 5.67, 21.1], [-1.12, 9.07, 21.53], [0.7, 6.1, 23.22], [-2.92, 10.15, 23.98], [-0.94, 12.42, 23.81], [3.39, 7.47, 7.08], [-3.4, 5.75, 7.84], [1.13, 10.17, 7.74], [-1.13, 4.73, 9.28], [3.39, 9.33, 9.27], [-3.39, 7.31, 10.06], [1.13, 11.21, 11.67], [-1.13, 5.58, 12.25], [3.39, 8.64, 12.45], [-3.39, 6.49, 13.81], [1.13, 9.55, 14.01], [-1.13, 3.95, 14.6], [3.39, 7.73, 16.19], [-3.39, 5.77, 16.78], [1.13, 10.27, 16.98], [-1.13, 4.86, 18.34], [3.39, 9.37, 18.53], [-3.33, 7.47, 19.03], [1.08, 11.91, 21.08], [-1.19, 5.92, 21.03], [3.53, 8.22, 21.56], [-2.55, 6.83, 23.74], [0.81, 8.69, 24.23], [-1.31, 3.08, 23.75], [-0.64, 4.18, 43.31], [-2.8, 5.39, 43.3], [1.72, 10.53, 43.3], [1.0, 11.74, 43.12], [-1.37, 2.96, 43.12], [-1.37, 10.44, 43.12], [0.93, 9.22, 43.17], [-1.34, 2.91, 41.56], [0.9, 11.74, 41.56], [0.91, 9.22, 41.47], [-1.35, 10.49, 41.56], [0.15, 10.48, 41.02], [2.41, 9.22, 41.02], [-2.11, 4.18, 41.0], [0.16, 2.91, 41.02], [2.41, 9.22, 39.45], [0.14, 10.48, 39.45], [0.14, 2.92, 39.45], [-2.12, 4.18, 39.45], [-0.61, 4.18, 38.93], [-2.87, 5.44, 38.93], [1.65, 10.48, 38.93], [-0.61, 11.75, 38.93], [-2.87, 5.44, 37.36], [-0.61, 4.18, 37.36], [-0.61, 11.75, 37.36], [1.65, 10.48, 37.36], [-1.36, 2.92, 36.84], [0.9, 11.75, 36.84], [0.9, 9.22, 36.84], [-1.36, 10.48, 36.84], [0.9, 11.75, 35.28], [-1.36, 2.92, 35.28], [-1.36, 10.48, 35.28], [0.9, 9.22, 35.28], [2.41, 9.22, 34.76], [0.14, 10.48, 34.76], [0.14, 2.92, 34.76], [-2.12, 4.18, 34.76], [0.14, 10.48, 33.19], [2.41, 9.22, 33.19], [-2.12, 4.18, 33.19], [0.14, 2.92, 33.19], [-2.87, 5.44, 32.67], [-0.61, 4.18, 32.67], [-0.61, 11.75, 32.67], [1.65, 10.48, 32.67], [-0.61, 4.18, 31.11], [1.65, 2.92, 31.11], [1.65, 10.48, 31.11], [-0.61, 1.66, 31.11], [0.9, 11.75, 30.59], [-1.36, 2.92, 30.59], [-1.36, 10.48, 30.59], [0.9, 9.22, 30.59], [-1.37, 2.91, 29.03], [0.89, 11.74, 29.03], [0.88, 9.22, 29.01], [-1.37, 10.47, 29.01], [0.15, 10.49, 28.45], [2.39, 9.22, 28.52], [-2.13, 4.19, 28.52], [0.14, 2.91, 28.53], [2.35, 9.19, 26.98], [0.11, 10.5, 26.79], [0.18, 2.9, 26.99], [-2.13, 4.24, 26.98], [-0.66, 4.1, 26.41], [1.63, 2.9, 26.43], [1.75, 10.51, 26.37], [-0.67, 1.72, 26.38], [-1.35, 2.96, 25.6], [3.88, 6.7, 43.31], [1.72, 7.91, 43.3], [1.72, 5.49, 43.3], [1.0, 6.7, 43.12], [3.15, 5.48, 43.12], [-1.37, 5.4, 43.12], [0.93, 4.18, 43.17], [3.18, 5.43, 41.56], [0.9, 6.7, 41.56], [0.91, 4.18, 41.47], [-1.35, 5.45, 41.56], [0.15, 5.44, 41.02], [2.41, 4.18, 41.02], [2.42, 6.7, 41.0], [0.16, 13.0, 41.02], [2.41, 4.18, 39.45], [0.14, 5.44, 39.45], [0.14, 13.01, 39.45], [2.41, 6.7, 39.45], [3.91, 6.7, 38.93], [1.65, 7.96, 38.93], [1.65, 5.44, 38.93], [-0.61, 6.7, 38.93], [1.65, 7.96, 37.36], [3.91, 6.7, 37.36], [-0.61, 6.7, 37.36], [1.65, 5.44, 37.36], [3.16, 5.44, 36.84], [0.9, 6.7, 36.84], [0.9, 4.18, 36.84], [-1.36, 5.44, 36.84], [0.9, 6.7, 35.28], [3.16, 5.44, 35.28], [-1.36, 5.44, 35.28], [0.9, 4.18, 35.28], [2.41, 4.18, 34.76], [0.14, 5.44, 34.76], [0.14, 13.01, 34.76], [2.41, 6.7, 34.76], [0.14, 5.44, 33.19], [2.41, 4.18, 33.19], [2.41, 6.7, 33.19], [0.14, 13.01, 33.19], [1.65, 7.96, 32.67], [3.91, 6.7, 32.67], [-0.61, 6.7, 32.67], [1.65, 5.44, 32.67], [3.91, 6.7, 31.11], [-2.87, 5.44, 31.11], [1.65, 5.44, 31.11], [-0.61, 11.75, 31.11], [0.9, 6.7, 30.59], [3.16, 5.44, 30.59], [-1.36, 5.44, 30.59], [0.9, 4.18, 30.59], [3.14, 5.44, 29.03], [0.88, 6.7, 29.0], [0.89, 4.18, 29.02], [-1.36, 5.43, 29.05], [0.14, 5.43, 28.44], [2.39, 4.17, 28.53], [2.39, 6.7, 28.5], [0.14, 13.02, 28.53], [2.36, 4.13, 26.99], [0.09, 5.42, 26.73], [0.16, 13.04, 27.0], [2.34, 6.73, 26.94], [3.83, 6.62, 26.36], [-2.85, 5.53, 26.48], [1.74, 5.42, 26.35], [-0.65, 11.82, 26.46], [3.2, 5.37, 25.62], [-0.64, 9.22, 43.31], [-2.8, 10.43, 43.3], [-2.8, 8.01, 43.3], [-3.53, 9.22, 43.12], [-1.37, 8.0, 43.12], [3.15, 7.92, 43.12], [-3.6, 6.7, 43.17], [-1.34, 7.95, 41.56], [0.9, 1.66, 41.56], [-3.61, 6.7, 41.47], [3.18, 7.97, 41.56], [0.15, 0.39, 41.02], [-2.11, 6.7, 41.02], [-2.11, 9.22, 41.0], [0.16, 7.96, 41.02], [-2.12, 6.7, 39.45], [0.14, 0.39, 39.45], [0.14, 7.96, 39.45], [-2.12, 9.22, 39.45], [-0.61, 9.22, 38.93], [1.65, 2.92, 38.93], [-2.87, 7.96, 38.93], [-0.61, 1.66, 38.93], [1.65, 2.92, 37.36], [-0.61, 9.22, 37.36], [-0.61, 1.66, 37.36], [-2.87, 7.96, 37.36], [-1.36, 7.96, 36.84], [0.9, 1.66, 36.84], [-3.63, 6.7, 36.84], [3.16, 7.96, 36.84], [0.9, 1.66, 35.28], [-1.36, 7.96, 35.28], [3.16, 7.96, 35.28], [-3.63, 6.7, 35.28], [-2.12, 6.7, 34.76], [0.14, 0.39, 34.76], [0.14, 7.96, 34.76], [-2.12, 9.22, 34.76], [0.14, 0.39, 33.19], [-2.12, 6.7, 33.19], [-2.12, 9.22, 33.19], [0.14, 7.96, 33.19], [1.65, 2.92, 32.67], [-0.61, 9.22, 32.67], [-0.61, 1.66, 32.67], [-2.87, 7.96, 32.67], [-0.61, 9.22, 31.11], [1.65, 7.96, 31.11], [-2.87, 7.96, 31.11], [-0.61, 6.7, 31.11], [0.9, 1.66, 30.59], [-1.36, 7.96, 30.59], [3.16, 7.96, 30.59], [-3.63, 6.7, 30.59], [-1.36, 7.98, 29.05], [0.89, 1.64, 29.0], [-3.65, 6.71, 29.05], [3.15, 7.96, 29.01], [0.12, 0.39, 28.44], [-2.12, 6.71, 28.63], [-2.12, 9.21, 28.48], [0.11, 7.96, 28.49], [-2.13, 6.7, 27.2], [0.1, 0.36, 26.74], [0.09, 7.98, 26.88], [-2.1, 9.21, 26.85], [-0.62, 9.24, 26.35], [1.59, 7.97, 26.43], [-2.86, 7.87, 26.4], [-0.76, 6.69, 26.37], [-2.22, 6.7, 25.52]], "largest_force_eV_per_A": 0.12}, "notes_on_the_results": {"warnings": ["The slab of BN carries a field, by which its levels are put 0.16 eV higher at the interface than in its middle. The values are less sure for that.", "Alone, the slab of BN has states deep in its gap, as a face that isn't fully reconstructed does. Its bare levels, the dipole and the work may therefore be far from a real surface's, and so may the line-up where the crystals hardly bond.", "The joined cell has rearranged, moving an atom of Pb in PbCl₂ by 1.5 Å and an atom of B in BN by 1.7 Å, and another search could end elsewhere.", "The crystals have begun to react or mix, and the values include that. These atoms have lost at least half of their shortest bonds to their own crystal, and are bonded to the other: 1 Pb of PbCl₂ (from Cl to N).", "Alone, the slab of BN has rearranged, moving an atom of B by 1.8 Å. Its bare levels are that slab's, and the work is measured against it.", "The comparison with measurements had no search of the whole zone, and took every spin–orbit shift from r²SCAN, so it doesn't test how the edges of PbCl₂ are found here."]}, "run_times": ["structure search with the learned potential PET-MAD and D3 (264 atoms): 965 s on 16 vCPUs (Intel Xeon).", "r²SCAN+rVV10 potentials and edges of a bulk crystal in our DFT code, 2 runs (2 to 12 atoms): 5 to 6 s each on 16 vCPUs (AMD EPYC).", "HSE06 band edges of a bulk crystal in our DFT code, 2 runs (2 to 12 atoms): 6 to 9 s each on 16 vCPUs (AMD EPYC).", "r²SCAN+rVV10 relaxation of a slab in our DFT code, 5 runs (48 to 264 atoms): 17 to 1,473 s each on 16 vCPUs (AMD EPYC, Intel Xeon).", "r²SCAN+rVV10 single point of a slab in our DFT code, 5 runs (48 to 264 atoms): 32 to 282 s each on 16 vCPUs (AMD EPYC, Intel Xeon).", "HSE06 band edges of PbCl₂, at listed points and over the zone, in our DFT code (12 atoms): 16 s on 16 vCPUs (AMD EPYC).", "HSE06 band edges of PbCl₂ over the zone, without and with spin–orbit coupling, each started from r²SCAN, in our DFT code (12 atoms): 79 s on 16 vCPUs (Intel Xeon).", "HSE06 band edges of BN, at listed points and over the zone, in our DFT code (2 atoms): 7 s on 16 vCPUs (AMD EPYC)."]}